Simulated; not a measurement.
{"formula": "YHfGe", "space_group": "I4/mmm", "property": "magnetic ground state among collinear orders", "method": {"name": "r²SCAN", "program": "dft", "known_error": "On metals with no moment on V to Ni or in an f shell in our tests, it told rightly whether a magnet has a net moment or is an antiferromagnet in 4 of 7, gave moments to 7 of 18 that have no magnetic order, and made weak magnets' moments several times too large. Its competing phases and elements may have used any of our builds. Put on one zero, their energies agreed within 0.13 meV per atom in nine of ten, but about one magnetic run in fifty ended in another state."}, "notes": ["The moments are spins alone, and a site's is that within a sphere whose radius is about 0.4 of its atom's shortest bond.", "The values with spin–orbit coupling rest on a further run, with no atom moved and the spins started along c. All the others leave it out.", "r²SCAN can give a metal moments that are too large, or that the real one lacks, and can choose the wrong order."], "caution": "Some of these results are doubtful; see the notes after them.", "structure": {"cell": {"a": 4.161, "c": 15.794}, "sites": [["Y", "4e", 0, 0, 0.1771], ["Hf", "4c", 0, 0.5, 0], ["Ge", "4e", 0, 0, 0.3736]], "relaxed_in": "r²SCAN", "starting_structure": "a guess, made by putting other elements into a structure that a learned potential had relaxed, and scaling its cell"}, "values": {"magnetic_order": "ferromagnetic", "kind_of_order_is_decided_in_this_method": true, "net_moment_μB_per_formula_unit": 1.28, "magnetisation_T": 0.22, "site_moments_μB": {"Y": 0.26, "Hf": 0.38, "Ge": -0.04}, "spin_polarisation_at_fermi_level_percent": -2, "with_spin_orbit": {"sizes_of_spin_moments_μB": {"Y": 0.24, "Hf": 0.34}, "net_spin_moment_μB_per_formula_unit": 1.17}, "without_it_on_the_same_k_points": {"sizes_of_spin_moments_μB": {"Y": 0.24, "Hf": 0.34}, "net_spin_moment_μB_per_formula_unit": 1.18}, "list_of_orders": [{"order": "parallel spins", "energy_meV_per_magnetic_atom": 0}, {"order": "spins opposed in all of the Y–Y pairs at 5.60 Å (0.2 μB on Y and no moment on Hf)", "energy_meV_per_magnetic_atom": 17.0}, {"order": "spins opposed in half of the Hf–Hf pairs at 2.94 Å (no moment on Y and 0.3 μB on Hf)", "energy_meV_per_magnetic_atom": 21}]}, "ground_state": {"method": "r²SCAN", "program": "dft", "energy_above_hull_meV_per_atom": 56}, "notes_on_the_results": {"notes": ["By their coarse meshes of k-points, the list's energies can be several meV off.", "The polarisation is averaged over about 0.1 eV, and is negative since it favours the minority spin.", "Another structure of this formula, one built by analogy with a form of YTiGe, in space group P4/nmm, lies 22 meV per atom below the crystal.", "This is the lowest state found from ten collinear starts. The list's distances and energies, per Y or Hf atom, are from rougher runs with fewer k-points, on the structure relaxed from parallel spins. The list leaves out the state without moments, which lies at +28."]}}